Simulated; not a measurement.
{"material": "Fd-3m LaMg₂(100) on I23 Bi₁₂SiO₂₀(100)", "family": "metals on semiconductors and insulators", "design": {"substrate": "Bi12SiO20", "film": "LaMg2", "fit": 1}, "method": "Our DFT code. r²SCAN+rVV10 with PAW at 480 eV and a dipole correction, on two stoichiometric slabs that meet at one interface, in vacuum. A metal's slab is about 12 Å thick, and another's about 18 to 22 Å, or less in the densest crystals. The learned potential PET-MAD, with D3, thins the strained film, relaxes each slab's far face, and searches the placings of a few stored endings. It moves a magnetic metal, and some other magnets, only as a whole, and those thin as a usual metal does. For up to three pairs of endings, DFT then relaxes up to 6 Å on each side of the interface, with the rest of the film rigid, and the same atoms of each slab alone. The values are those of the pair with the highest work of separation less the cost of its two cuts, which is the potential's less what the bare slabs gain in DFT. Band edges are the unstrained bulk crystals' in HSE06, plus spin–orbit shifts from r²SCAN in VASP where an element is as heavy as Cu (in a magnet, only with Se, Br, Te or I). They are lined up by the atoms' potentials in each slab's middle, and followed to the interface along any field there. Where a metal's carriers enter r²SCAN's own bands, they are read just behind the relaxed atoms. The crystals were relaxed once beforehand in VASP's r²SCAN+rVV10, and PET-MAD ranked their faces.", "check_against_measurements": {"summary": "The barriers were compared with published measurements on 249 pairs, whatever face was measured and with a pair's two barriers related by its measured gap, and were 0.45 eV off for electrons and 0.53 for holes (root mean square), with the largest misses on wide gaps. Their differences between two substrates under one metal beat predicting none, though for electrons only narrowly without the gaps of over 5 eV, but those between two metals on one substrate didn't: they were 0.44 eV off against 0.38, though 70% of those measured at 0.2 eV or more had the right sign. The works were compared with those of 62 pairs, mostly from liquid drops on ceramics or glass and then raised by 28% (the median by which the solid metals' calculated surface energies exceed their liquids' measured surface tensions), and were 0.76 J/m² too high on average, most of all on nitrides, SiC and diamond, and their differences were worse than predicting none (1.04 against 0.54 J/m²). The dipole is unchecked. Where two metals' barriers were calculated to differ by 0.65 eV or more, the measured difference was typically a third of that, so a ranking of metals is the calculation's, and may not hold in real contacts. The 25 electron barriers that were calculated at 0.6 eV or less, with 1.5 eV or more for holes, were 0.5 eV too low on average. About a fifth of the library was added after this comparison: most of its magnets, ordered alloys and semimetals, every crystal of over 24 atoms, and those with Pr, Nd or a noble gas. Eleven electron barriers with those metals, seven of them Cr's, were then 0.77 eV off, or 0.43 without Cr on BN, which was 2.2 eV too low. Three more were stopped unfinished.", "properties": {"electron barrier": {"bar": "missed, with an error in a change of substrate of 0.63 eV, against a bar of 0.40 and 1.31 for predicting no change", "least_change_taken_as_resolved": "0.65 eV"}, "hole barrier": {"bar": "missed, with an error in a change of substrate of 0.80 eV, against a bar of 0.40 and 1.71 for predicting no change", "least_change_taken_as_resolved": "0.8 eV"}}, "failed": {"a barrier's change between two metals on one substrate": "an error of 0.44 eV, against a bar of 0.40 and 0.38 for predicting no change", "work of separation": "an error in a change of 1.04 J/m², against a bar of 0.45 and 0.54 for predicting no change"}}, "known_limit": "Against measurements of liquid metals on crystals with a gap, this method's works of separation did worse than predicting no change. They are those of ideal, clean faces, and can be many times the measured ones, above all on diamond, SiC and nitrides.", "no_result": "In the learned potential PET-MAD the two crystals' atoms mix at once, so the search found no abrupt interface.", "run_times": ["HSE06 band edges of a bulk crystal in our DFT code (33 atoms): 18 s on 60 vCPUs (AMD EPYC).", "r²SCAN+rVV10 potentials and edges of a bulk crystal in our DFT code (33 atoms): 11 s on 16 vCPUs (AMD EPYC)."]}